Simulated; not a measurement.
{"formula": "Ga6(BO3)5F3", "space_group": "P6_3/m", "property": "effective masses", "method": {"name": "r²SCAN without spin–orbit coupling or phonons, as the bare bands' conductivity masses, averaged over each edge's carriers at 300 K", "program": "The DFT code and BoltzTraP2 26.3.1", "known_error": "We have no test on bands as narrow as its holes', whose masses depend strongly on the functional, and whose real carriers often hop as small polarons, while in our tests the electrons' masses of 12 semiconductors were 8% off HSE06's."}, "notes": ["A carrier's mass is the harmonic mean over directions.", "The distance to the next band is the least at one k-point, among the states within 0.1 eV of the edge.", "Coordinates of k are in the reciprocal axes of the conventional cell.", "The remaining notes are on the crystal's structure and ground state.", "The gap in r²SCAN is typically 20 to 30% too narrow, by our tests."], "values": {"electron_mass_mₑ": 0.47, "electron_masses_by_direction_mₑ": {"in the ab plane": 0.48, "along c": 0.44}, "electron_density_of_states_mass_mₑ": 0.46, "effective_density_of_conduction_states_at_300_K_per_cm3": 7.9e+18, "conduction_bottom_at": "Γ", "distance_to_the_next_conduction_band_eV": 1.6, "hole_mass_mₑ": 8.2, "hole_masses_by_direction_mₑ": {"in the ab plane": 15, "along c": 4.3}, "hole_density_of_states_mass_mₑ": 12, "effective_density_of_valence_states_at_300_K_per_cm3": 1.1e+21, "valence_top_at": "near k = (0.07, 0.33, 0)", "distance_to_the_next_valence_band_eV": 0.0}, "structure": {"cell": {"a": 8.759, "c": 8.458}, "sites": [["Ga", "12i", 0.0133, 0.3493, 0.074], ["B", "4f", "1/3", "2/3", 0.5513], ["B", "6h", 0.2333, 0.2295, 0.25], ["O", "6h", 0.3049, 0.1214, 0.25], ["O", "12i", 0.085, 0.8054, 0.1067], ["O", "12i", 0.1538, 0.5635, 0.5529], ["F", "6h", 0.1133, 0.5052, 0.25]], "relaxed_in": "r²SCAN", "starting_structure": "a guess, made by putting other elements into another crystal's structure, and relaxing or resizing it with learned potentials"}, "ground_state": {"method": "r²SCAN", "program": "dft", "energy_above_hull_meV_per_atom": 0, "magnetic_order": "none"}, "run_times": {"this_property": ["r²SCAN single point with band energies, 6 runs (58 atoms, 3×3×3 k-mesh): from 10 s (bands at 1 k-point) to 1.9 min (bands at 320 k-points) on 16 vCPUs (AMD EPYC), summing to 5.0 min.", "BoltzTraP2, band interpolation and Boltzmann transport (58 atoms, 15 bands, 140 irreducible k-points): 5 s on 4 vCPUs (AMD EPYC).", "Together these used 80 vCPU-minutes."]}}